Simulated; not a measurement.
{"formula": "BaSrTi2O6", "space_group": "Fm-3m", "property": "relaxed structure and ground state", "method": {"name": "B3LYP", "program": "dft", "in_general": "The crystal is relaxed with density functional theory in a plane-wave PAW code, using B3LYP, a hybrid functional that was fitted to molecules, with a fifth of exact exchange, with spin. DFT starts from a learned potential's guess (PET-MAD or PET-OMat) where that lies near the starting structure, and from the starting structure too where the guess goes far. A few collinear magnetic orders are tried wherever a moment survives, and the relaxation keeps the starting symmetry unless such an order lowers it. All this is at 0 K, for perfectly ordered crystals, without zero-point energy, spin–orbit coupling, a Hubbard U or long-range dispersion forces. Here r²SCAN relaxes each crystal first and searches its magnetic orders. B3LYP then relaxes it again on a coarser k-mesh, and its energy is corrected to the usual mesh by the change that r²SCAN shows between the two. In HSE06, where we tested it, that leaves an error of about 2 meV per atom in an insulator, and up to 20 in a metal. Where both functionals give a crystal no moments and a gap of over 0.15 eV, and r²SCAN shows that the coarser mesh displaces its structure, that is corrected in the same way.", "caveats": ["The real crystal has Ba and Sr at random. This is an ordered cubic model of it, in which they alternate."]}, "values": {"volume_Å3_per_atom": 12.56, "density_g_per_cm3": 5.51, "band_gap_eV": 3.54, "least_direct_gap_eV": 3.54, "magnetic_order": "none"}, "structure": {"cell": {"a": 7.95}, "sites": [["Ba", "4a", 0, 0, 0], ["Sr", "4b", 0.5, 0.5, 0.5], ["Ti", "8c", 0.25, 0.25, 0.25], ["O", "24d", 0, 0.25, 0.25]], "relaxed_in": "B3LYP", "starting_structure": "a guess, made by putting Sr on some of the Ba sites of a supercell of BaTiO3", "before_relaxation": {"space_group": "Fm-3m", "cell": {"a": 7.899}, "sites": [["Ba", "4a", 0, 0, 0], ["Sr", "4b", 0.5, 0.5, 0.5], ["Ti", "8c", 0.25, 0.25, 0.25], ["O", "24d", 0, 0.25, 0.25]]}}, "notes_on_the_results": {"notes": ["Relaxed BaSrTi₂O₆: space group Fm-3m, 10 atoms in the primitive cell, 12.56 Å³ per atom, 5.51 g/cm³", "Neighbours: Ba has 12 O at 2.81 Å [BaO₁₂ cuboctahedron]. Sr has 12 O at 2.81 Å [SrO₁₂ cuboctahedron]. Ti has 6 O at 1.99 Å [TiO₆ octahedron]. O has 2 Ti at 1.99 Å (180° apart), 2 Ba at 2.81 Å and 2 Sr at 2.81 Å. The shortest Ba–Ti distance is 3.44 Å, Sr–Ti 3.44 Å, Ba–Sr 3.98 Å and Ti–Ti 3.98 Å.", "Formation energy: −3.384 eV per atom, from bcc Ba (space group Im-3m), fcc Sr (space group Fm-3m), hcp Ti (space group P6_3/mmc) and O₂ molecules.", "Magnetism: no moments.", "r²SCAN had relaxed the crystal to 12.35 Å³ per atom.", "Band gap (B3LYP): 3.54 eV, direct, at Γ. On this structure r²SCAN's gap is 2.17 eV, and direct."]}, "run_times": {"this_calculation": ["The learned potential PET-MAD, first guess at the structure, which DFT may not use (10 atoms): 14 s on 4 vCPUs (AMD EPYC).", "r²SCAN single point, 4 runs (10 atoms): from 6 s (4×4×4 k-mesh, spin-polarised) to 7 s (7×7×7 k-mesh) on 4 vCPUs (Intel Xeon), summing to 25 s.", "r²SCAN relaxation (10 atoms, 4×4×4 k-mesh, 2 steps): 6 s on 4 vCPUs (Intel Xeon).", "B3LYP relaxation (10 atoms, 4×4×4 k-mesh, 5 steps): 25 s on 16 vCPUs (Intel Xeon).", "r²SCAN single point with band energies, 2 runs (10 atoms, 4×4×4 k-mesh): 4 s (bands at 2 k-points) and 8 s (bands at 32 k-points) on 4 vCPUs (Intel Xeon).", "B3LYP single point (10 atoms, 4×4×4 k-mesh): 8 s on 16 vCPUs (AMD EPYC).", "Together these used 13 vCPU-minutes."]}}